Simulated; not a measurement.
{"formula": "La3AsS5Br2", "space_group": "Cc", "property": "Bader charges", "method": {"name": "r²SCAN+rVV10, with Bader's analysis of the density", "program": "our DFT code", "known_error": "In our tests on over 100 crystals, our DFT code's and VASP's mean charges of an element differed by 0.01 e in the median, and by about 0.3 e at most, in perchlorates, where our DFT code's match a calculation with all the electrons."}, "notes": ["Sites are numbered by element in the order of the structure's list, and are given only where an element's atoms differ by 0.05 e or more.", "A Bader charge is not an oxidation state: in a salt it's usually smaller, and in an alloy it also counts how the atoms share the space.", "Our own script averages the atoms' charges, and gives any maximum of the density on a bond between two like atoms of a non-metal or metalloid to those atoms.", "The remaining notes are on the crystal's structure and ground state.", "The gap in r²SCAN+rVV10 is typically 20 to 30% too narrow, by our tests."], "structure": {"cell": {"a": 22.3, "b": 7.15, "c": 7.158, "beta": 98.52}, "sites": [["La", "4a", 0, 0.197, 0], ["La", "4a", 0.1505, 0.1997, 0.4971], ["La", "4a", 0.3488, 0.2942, 0.8542], ["As", "4a", 0.3025, 0.1916, 0.3029], ["S", "4a", 0.0777, 0.0494, 0.7505], ["S", "4a", 0.2366, 0.048, 0.8304], ["S", "4a", 0.2679, 0.4132, 0.4867], ["S", "4a", 0.3783, 0.0795, 0.5193], ["S", "4a", 0.4199, 0.4452, 0.1824], ["Br", "4a", 0.0055, 0.3787, 0.3863], ["Br", "4a", 0.1369, 0.3862, 0.1095]], "relaxed_in": "r²SCAN+rVV10", "starting_structure": "a guess, made by putting other elements into another crystal's structure, and relaxing or resizing it with learned potentials"}, "values": {"mean_charges_e": {"La": 1.97, "As": 0.81, "S": -1.06, "Br": -0.71}, "charges_of_unlike_sites_e": {"S1": -1.22, "S2": -0.96, "S3": -0.94, "S4": -0.93, "S5": -1.23}, "mean_basin_volumes_Å3": {"La": 20.8, "As": 18.5, "S": 26.9, "Br": 33.4}}, "ground_state": {"method": "r²SCAN+rVV10", "program": "our DFT code", "energy_above_hull_meV_per_atom": 0, "magnetic_order": "none"}, "run_times": {"this_property": ["Our DFT code, r²SCAN+rVV10 single point with Bader charges (22 atoms, 100 k-points): 28 s on 16 vCPUs (AMD EPYC)."]}}